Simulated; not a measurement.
{"title": "Ordered monolayers of R–PO(OH)₂ (R = phenyl) on bare Au(111)", "method": "Plane-wave PAW DFT in VASP 6.6.1, at 0 K with no vibrations. rev-vdW-DF2 relaxed the structures, and r²SCAN+rVV10, optB88-vdW and BEEF-vdW are single points on those. The three vdW-DFs use VASP's recommended PAW datasets at 500 eV, and r²SCAN+rVV10 harder ones at 600 eV. The single points have real-space projectors, a dipole correction and on a metal a finer mesh of k-points than the relaxations. Smearing is Gaussian, of 0.15 eV on a metal and otherwise 0.03, and energies are extrapolated to none. At each density, rigid molecules with extended chains were packed from random starts, the learned potential PET-MAD-S with D3 relaxed and varied the best of those, and DFT relaxed the lowest few. The free molecule is the lowest of up to four conformers, with its chain extended.", "known_errors": "This kind of calculation missed our marks against measured monolayers, each of which was compared at its measured density, or else at the one with the lowest energy per molecule. For 33 layers the change of work function was off by 0.5 to 0.6 eV (69 to 87%, by the functional), mostly too negative, which is about as poor as guessing one value. Only 8 of those were measured from a clean face, and there rev-vdW-DF2 was off by 0.4 eV (56%). The tilts of 22 were off by 23° (109%), mostly too large. The thicknesses of 13 were off by 18%, and the densities of 18 by 19%, both mostly too small. The energies are unchecked. A second, harder search of 55 random layers found a packing over 0.1 eV lower for 3 of them, by up to 0.3 eV (16%). It moved their changes of work function, which depend strongly on the packing, by about 0.14 eV (12%) on average, and by up to 1.6 eV. Finer k-points moved 16 layers' energies by at most 0.02 eV (0.3% on average). The layer is a perfect crystal with at most three molecules in its cell, on a flat face. So small a cell can space the heads unevenly, which overstates a layer's crowding. A real layer has disordered chains, domains and pinholes, and may rebuild the face, as thiolates do on Cu, Ag and Au by binding adatoms. The search started from the stated form of the head, with acidic protons free to move, so another form may be lower. No barrier to forming the layer, or to its falling apart, was calculated. The energies leave out the entropy that a gas loses on binding, and any solvent, so they don't by themselves say which density forms. ", "face": {"name": "bare Au(111)", "made": "The slab was cut from the bulk crystal, with 4 atomic layers. The lowest 2 are held at the bulk's places. It keeps the lattice constants of r²SCAN+rVV10, and was relaxed again in each layer's own cell.", "caveat": "The slab lacks the real face's herringbone reconstruction."}, "molecule": {"formula": "C₆H₇O₃P", "smiles": "OP(=O)(O)c1ccccc1", "R": "phenyl"}, "equation": "R–PO(OH)₂ → RPO₃* + H₂", "notation": "* marks what is on the face, and a negative energy is downhill from the clean face and the gas. A tilt is from the face's normal, and the thickness runs from the clean face's highest atom to each molecule's highest, both other than H, and is averaged over the cell's molecules. The change of work function is that of the vacuum level over the face, against that under the slab.", "layers": [{"molecules_per_nm²": 4.58, "area_per_molecule_Å²": 21.8, "molecules_in_the_cell": 2, "k_points": "5×8", "energy_of_the_equation_per_molecule_eV": {"rev-vdW-DF2": 0.86, "r²SCAN+rVV10": 0.78, "optB88-vdW": 0.64, "BEEF-vdW": 1.49}, "energy_per_area_in_rev-vdW-DF2_eV_per_nm²": 3.9, "change_of_work_function_eV": {"rev-vdW-DF2": -0.22, "r²SCAN+rVV10": 0.08, "optB88-vdW": -0.16, "BEEF-vdW": 0.08}, "work_function_of_the_clean_slab_eV": {"rev-vdW-DF2": 5.48, "r²SCAN+rVV10": 5.29, "optB88-vdW": 5.5, "BEEF-vdW": 5.38}, "tilt_of_each_tail_degrees": [2, 2], "thickness_Å": 7.1, "each_molecule's_bonds_to_the_face_Å": ["O–Au 2.13, O–Au 2.14, O–Au 2.14", "O–Au 2.13, O–Au 2.14, O–Au 2.14"], "packings_relaxed_with_the_potential": 80, "DFT's_other_packings_above_it_eV_per_molecule": [0.06, 0.1]}, {"molecules_per_nm²": 3.92, "area_per_molecule_Å²": 25.5, "molecules_in_the_cell": 2, "k_points": "4×9", "energy_of_the_equation_per_molecule_eV": {"rev-vdW-DF2": 0.87, "r²SCAN+rVV10": 0.79, "optB88-vdW": 0.69, "BEEF-vdW": 1.44}, "energy_per_area_in_rev-vdW-DF2_eV_per_nm²": 3.4, "change_of_work_function_eV": {"rev-vdW-DF2": -0.2, "r²SCAN+rVV10": 0.05, "optB88-vdW": -0.17, "BEEF-vdW": 0.1}, "work_function_of_the_clean_slab_eV": {"rev-vdW-DF2": 5.49, "r²SCAN+rVV10": 5.3, "optB88-vdW": 5.51, "BEEF-vdW": 5.39}, "tilt_of_each_tail_degrees": [1, 1], "thickness_Å": 7.1, "each_molecule's_bonds_to_the_face_Å": ["O–Au 2.13, O–Au 2.14, O–Au 2.15", "O–Au 2.13, O–Au 2.14, O–Au 2.14"], "packings_relaxed_with_the_potential": 80, "DFT's_other_packings_above_it_eV_per_molecule": [0.01, 0.14]}, {"molecules_per_nm²": 3.43, "area_per_molecule_Å²": 29.1, "molecules_in_the_cell": 1, "k_points": "8×8", "energy_of_the_equation_per_molecule_eV": {"rev-vdW-DF2": 0.89, "r²SCAN+rVV10": 0.82, "optB88-vdW": 0.72, "BEEF-vdW": 1.35}, "energy_per_area_in_rev-vdW-DF2_eV_per_nm²": 3.1, "change_of_work_function_eV": {"rev-vdW-DF2": -0.26, "r²SCAN+rVV10": -0.03, "optB88-vdW": -0.21, "BEEF-vdW": 0.06}, "work_function_of_the_clean_slab_eV": {"rev-vdW-DF2": 5.47, "r²SCAN+rVV10": 5.28, "optB88-vdW": 5.49, "BEEF-vdW": 5.37}, "tilt_of_each_tail_degrees": [2], "thickness_Å": 7.1, "each_molecule's_bonds_to_the_face_Å": ["O–Au 2.16, O–Au 2.16, O–Au 2.17"], "packings_relaxed_with_the_potential": 56, "DFT's_other_packings_above_it_eV_per_molecule": [0.01]}], "between_the_densities": {"molecules_per_nm²_with_the_lowest_energy_per_molecule": {"rev-vdW-DF2": 4.58, "r²SCAN+rVV10": 4.58, "optB88-vdW": 4.58, "BEEF-vdW": 3.43}, "one_density_is_within_0.05_eV_of_the_lowest_in_every_method": false, "energy_of_each_added_molecule_eV": {"from 3.43 to 3.92 per nm²": {"rev-vdW-DF2": 0.7, "r²SCAN+rVV10": 0.6, "optB88-vdW": 0.4, "BEEF-vdW": 2.0}, "from 3.92 to 4.58 per nm²": {"rev-vdW-DF2": 0.8, "r²SCAN+rVV10": 0.7, "optB88-vdW": 0.4, "BEEF-vdW": 1.8}}, "note": "An added molecule's energy is a small difference between two layers, which magnifies their errors several times."}, "structure_of_one_layer": {"molecules_per_nm²": 4.58, "cell_Å": [[-4.349, 7.533, 0.0], [-4.349, -2.511, 0.0], [0.0, 0.0, 36.0]], "atoms_Å": ["Au -1.45 -0.84 1.00 held", "Au -4.35 5.86 3.37 held", "Au -2.90 5.02 5.76", "Au -5.76 1.69 8.09", "Au -4.35 4.18 1.00 held", "Au -2.90 3.35 3.37 held", "Au -1.45 2.51 5.76", "Au -4.39 -0.82 8.09", "Au -7.25 4.18 1.00 held", "Au -5.80 3.35 3.37 held", "Au -4.35 2.51 5.75", "Au -2.91 1.62 8.10", "Au -2.90 1.67 1.00 held", "Au -1.45 0.84 3.37 held", "Au -0.00 -0.00 5.76", "Au -7.25 4.14 8.10", "Au -5.80 1.67 1.00 held", "Au -4.35 0.84 3.37 held", "Au -2.90 0.00 5.76", "Au -1.41 -0.82 8.09", "Au -4.35 -0.84 1.00 held", "Au -2.90 -1.67 3.37 held", "Au -5.80 5.02 5.76", "Au -4.38 4.20 8.10", "O -1.60 4.09 10.21", "P -2.88 3.34 10.66", "O -2.89 1.85 10.22", "O -4.18 4.09 10.22", "C -2.87 3.36 12.45", "C -3.29 2.24 13.18", "C -3.27 2.28 14.58", "C -2.83 3.43 15.24", "C -2.42 4.55 14.51", "C -2.44 4.52 13.11", "H -3.63 1.34 12.65", "H -3.59 1.40 15.14", "H -2.81 3.45 16.33", "H -2.08 5.45 15.02", "H -2.11 5.39 12.53", "O -5.96 6.61 10.21", "P -7.25 5.87 10.66", "O -7.25 4.38 10.23", "O -8.54 6.61 10.22", "C -7.23 5.88 12.45", "C -8.41 6.08 13.18", "C -8.37 6.10 14.57", "C -7.15 5.91 15.24", "C -5.98 5.70 14.51", "C -6.01 5.68 13.12", "H -9.35 6.23 12.64", "H -9.29 6.26 15.13", "H -7.12 5.93 16.33", "H -5.03 5.55 15.03", "H -5.09 5.53 12.54"]}, "run_times": ["rev-vdW-DF2 relaxation of a molecule in VASP, with the learned potential PET-MAD-S choosing the steps, 2 runs (17 atoms): 363 to 450 s each on 32 vCPUs (AMD EPYC, Intel Xeon).", "single points of a molecule in VASP, in rev-vdW-DF2, optB88-vdW, BEEF-vdW (17 atoms): 207 s on 32 vCPUs (Intel Xeon).", "single points of a molecule in VASP, in r²SCAN+rVV10 (17 atoms): 248 s on 32 vCPUs (AMD EPYC).", "rev-vdW-DF2 relaxation of a molecule in VASP, with the learned potential PET-MAD-S choosing the steps (2 atoms): 160 s on 8 vCPUs (AMD EPYC).", "single points of a molecule in VASP, in rev-vdW-DF2, optB88-vdW, BEEF-vdW (2 atoms): 206 s on 8 vCPUs (AMD EPYC).", "single points of a molecule in VASP, in r²SCAN+rVV10 (2 atoms): 183 s on 8 vCPUs (AMD EPYC).", "search over packings with the learned potential PET-MAD-S and D3, 2 runs (54 to 58 atoms): 209 to 221 s each on 32 vCPUs (AMD EPYC).", "rev-vdW-DF2 relaxation in VASP, with the learned potential PET-MAD-S choosing the steps, 6 runs (54 to 58 atoms): 824 to 1,589 s each on 32 vCPUs (AMD EPYC).", "rev-vdW-DF2 relaxation in VASP, with the learned potential PET-MAD-S choosing the steps, 12 runs (16 to 31 atoms): 601 to 1,427 s each on 16 vCPUs (AMD EPYC, Intel Xeon).", "single points in VASP, in rev-vdW-DF2, optB88-vdW, BEEF-vdW, 4 runs (54 to 58 atoms): 1,697 to 1,979 s each on 32 vCPUs (AMD EPYC, Intel Xeon).", "single points in VASP, in rev-vdW-DF2, optB88-vdW, BEEF-vdW, 6 runs (16 to 31 atoms): 1,375 to 2,278 s each on 16 vCPUs (AMD EPYC).", "single points in VASP, in r²SCAN+rVV10, 6 runs (16 to 58 atoms): 2,018 to 3,614 s each on 32 vCPUs (AMD EPYC, Intel Xeon).", "single points in VASP, in rev-vdW-DF2, with spin, 2 runs (54 to 58 atoms): 491 to 617 s each on 32 vCPUs (AMD EPYC).", "search over packings with the learned potential PET-MAD-S and D3 (31 atoms): 107 s on 16 vCPUs (AMD EPYC).", "single points in VASP, in rev-vdW-DF2, with spin (31 atoms): 683 s on 16 vCPUs (AMD EPYC)."]}